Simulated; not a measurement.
{"series": "Thermal ALD on CoSi₂(111) from Co(CH2CHCH2)(CO)3", "what_changes": "the co-reactant", "about": "These values are gathered from the members' own records, and the series may have further members that aren't given here. A pair of members is compared in the methods that have both. The methods disagree on it if two put it in opposite orders, each by more than any stated margin, and it's otherwise too close to tell if one is within that margin. Signs are counted likewise. A percentage is null where the mean size is within the margin. Agreement between methods doesn't show that they're right.", "quantities": [{"quantity": "the lowest temperature at which the film grows, limited or not, in K", "methods_and_checks": ["Our own mean-field simulations of thermal ALD on one face of the film, every 25 °C from 50 to 650 °C, with rate constants from plane-wave DFT: rev-vdW-DF2's structures and vibrations, and each functional's single points. Doses are 10 Pa of the precursor for 2 s and 100 Pa of each co-reactant for 10 s. optB88-vdW is close kin to rev-vdW-DF2, and RPBE has no dispersion, which can give a molecule a false barrier to landing. The model has only the film's own surface and buries free carbon only where a quantity says so, so it can miss the decomposition that ends a real window. It assumes that by-products never return, so that an uphill cycle can run, that a dose of Si or B limits itself, and that just one layer of a compound film can react in a cycle, and mixes freely. It also assumes that H and a co-reactant's own species don't crowd the precursor's, though in DFT's layers they do. Many windows rest on that, so a note gives rev-vdW-DF2's value with shared crowding where it differs. Each cycle has its own list of steps, whose choice can change a carbon-bearing precursor's growth hundreds of times, and decide whether there is any. A full layer can jam, since a step's products need their whole size in it, which can give a false lack of growth. Growth can be very sensitive to those sizes: making one residue 7% smaller cut one cycle's a hundredfold, and giving fragments that differ only in H their own sizes, in place of one, moved some onsets by over 200 K, in several functionals alike. Growth counts as the film's where it's near its composition, the precursor doesn't go on depositing with its residues, and no one foreign solid stays favoured, with over one atom a nm² of its foreign elements on the face, through all the doses (in unlimited growth, the precursor's) of the last cycle, or of most of the last ones where they swing. One usually is after some dose, so a real film may be impure. Growth doesn't count as self-limited where a longer dose of the precursor, or of a co-reactant with Al or Zn, was found to raise the deposit steeply, to several layers. All four functionals put every checked deposition from a halide, a carbonyl or RuO4 too far uphill, by about half of its enthalpy's mean size, so a lack of growth, or etching, may be false even where they agree. This model missed our pass mark against published processes (70% of each outcome right, and temperatures within 50 K, better than guessing their median and 75% in order). So did an earlier version, whose cases guided its changes. It ran at its own doses, on flat faces, and is fitted to no case, but wasn't built blind to any. Growth counted, self-limited or not, at any temperature that the paper tried, unless one foreign solid stayed favoured. The figures are rev-vdW-DF2's. Its new cases are too few for a pass. Of 6 processes that grew the metal, it grew it in 3, but all of those are just old cases with one more dose. In 6 that grew an oxide or a nitride, it grew no metal, but nothing else either. For 7 precursors, its temperatures of decomposition were a mean 219 K from the published ones (42% of the absolute temperature; +162 K with its sign), or 120 K (23%; +40 K) if their carbon can become graphite, against 85 K for guessing their median. Many of the published ones are only upper bounds, and one is disputed. On the old cases, which are no test of the changes, it grew the metal in 19 of the 24 that did (RPBE in 4, and rev-vdW-DF2 in 2 if every adsorbate crowds every other), and wrongly in 3 of the 11 that didn't. It was off by 78 K (16%; +58 K) in 18 lowest reported temperatures of growth, against 47 K for guessing, and by 267 K (50%; +255 K) in 8 of decomposition, or 126 K (24%; +37 K) with graphite, against 86 K. Temperatures outside 50 to 650 °C count as those ends, and without graphite 9 of the 15 precursors didn't decompose below 650 °C. Most of the processes that grew the metal burn the ligands of Ru, Rh or Ir, and none confirms the model's growth from a chloride, or of a silicide or an aluminide. The model also missed our pass mark on published processes for Co, Cu, Ni, Pt, W and four nitrides, with no silicide or aluminide among them. They were listed beforehand, but the model was then changed after runs on closely related cycles, and a few weren't calculated. In rev-vdW-DF2 it grew the metal in 13 of 15 that did (7 if every adsorbate crowds every other, and 4 in RPBE), though two of those were only a Cu precursor's own decomposition. The count stayed at 13 until more of nitrogen's steps were added, which made it 14, but that came after these results had been seen, so the gain is no test. It grew the metal in just 2 of 12 more that had been set aside as poorer tests. It grew a conducting nitride in 2 of 10 that did, and only from 450 °C. Of 28 that gave an oxide, another nitride or nothing, it wrongly grew the conductor in 11 (4 with that crowding), and nothing in 14. With O₂ or O₃ as the only co-reactant, all 12 processes of Co, Cu, Ni and W really gave oxides, but it gave the metal in 7. It was off by a mean 122 K (23% of the absolute temperature; +89 K with its sign) in 11 lowest reported temperatures of growth, most of all on the nitrides, against 79 K for guessing their median. In 11 temperatures of decomposition, many only bounds and none on Cu or Ni, it was off by 264 K (51%; +264 K), or 135 K (26%; +84 K) with graphite, against 66 K. Those figures count as 650 °C the 2 that didn't grow below that, and the 7 that didn't decompose (1 with graphite)."], "members": [{"member": "Si2Cl6 and then H2", "note": "None up to 923 K in rev-vdW-DF2, r²SCAN+rVV10, optB88-vdW and RPBE. Any metal from the precursor by itself grows at this compound face's rates, though it would soon cover the face, so such growth may be false. The precursor's carbon has no sink in the model's main runs, so any that stays shuts the face, and limits the growth by assumption. A lack of deposition by the precursor alone, or a window's upper end, is therefore no sign that it's stable. In the other limit, if its carbon can also become graphite with no barrier, which may be too easy, the precursor alone first goes on depositing at 250 °C in rev-vdW-DF2. Only bare C atoms and chains become graphite, so any other fragments can jam the face, and delay that by over 100 K."}, {"member": "Si2H6", "note": "None up to 923 K in rev-vdW-DF2, r²SCAN+rVV10 and RPBE. The cycles already deposit from 373 K in rev-vdW-DF2 (solid SiC), 498 K in r²SCAN+rVV10 (solid C) and 398 K in optB88-vdW (solid SiC), and only the favouring of that solid keeps this from counting. How much of it would form wasn't calculated. Any metal from the precursor by itself grows at this compound face's rates, though it would soon cover the face, so such growth may be false. The precursor's carbon has no sink in the model's main runs, so any that stays shuts the face, and limits the growth by assumption. A lack of deposition by the precursor alone, or a window's upper end, is therefore no sign that it's stable. In the other limit, if its carbon can also become graphite with no barrier, which may be too easy, the precursor alone first goes on depositing at 250 °C in rev-vdW-DF2. Only bare C atoms and chains become graphite, so any other fragments can jam the face, and delay that by over 100 K. In rev-vdW-DF2 at 400 °C a dose converts or removes nearly all of the main solid in the one layer within reach, so with a deeper reach it might go on.", "optB88-vdW": 873.0}, {"member": "Si3H8", "note": "None up to 923 K in rev-vdW-DF2, r²SCAN+rVV10 and RPBE. With shared crowding, 548 K. The cycles already deposit from 373 K in rev-vdW-DF2 (solid SiC), 498 K in r²SCAN+rVV10 (solid C) and 398 K in optB88-vdW (solid C), and only the favouring of that solid keeps this from counting. How much of it would form wasn't calculated. Any metal from the precursor by itself grows at this compound face's rates, though it would soon cover the face, so such growth may be false. The precursor's carbon has no sink in the model's main runs, so any that stays shuts the face, and limits the growth by assumption. A lack of deposition by the precursor alone, or a window's upper end, is therefore no sign that it's stable. In the other limit, if its carbon can also become graphite with no barrier, which may be too easy, the precursor alone first goes on depositing at 250 °C in rev-vdW-DF2. Only bare C atoms and chains become graphite, so any other fragments can jam the face, and delay that by over 100 K. In rev-vdW-DF2 at 400 °C a dose converts or removes nearly all of the main solid in the one layer within reach, so with a deeper reach it might go on.", "optB88-vdW": 873.0}, {"member": "SiCl4 and then H2", "note": "None up to 923 K in rev-vdW-DF2, r²SCAN+rVV10, optB88-vdW and RPBE. Any metal from the precursor by itself grows at this compound face's rates, though it would soon cover the face, so such growth may be false. The precursor's carbon has no sink in the model's main runs, so any that stays shuts the face, and limits the growth by assumption. A lack of deposition by the precursor alone, or a window's upper end, is therefore no sign that it's stable. In the other limit, if its carbon can also become graphite with no barrier, which may be too easy, the precursor alone first goes on depositing at 250 °C in rev-vdW-DF2. Only bare C atoms and chains become graphite, so any other fragments can jam the face, and delay that by over 100 K."}, {"member": "SiH2Cl2", "note": "None up to 923 K in rev-vdW-DF2, r²SCAN+rVV10, optB88-vdW and RPBE. The cycles already deposit from 598 K in optB88-vdW (solid C), and only the favouring of that solid keeps this from counting. How much of it would form wasn't calculated. Any metal from the precursor by itself grows at this compound face's rates, though it would soon cover the face, so such growth may be false. The precursor's carbon has no sink in the model's main runs, so any that stays shuts the face, and limits the growth by assumption. A lack of deposition by the precursor alone, or a window's upper end, is therefore no sign that it's stable. In the other limit, if its carbon can also become graphite with no barrier, which may be too easy, the precursor alone first goes on depositing at 250 °C in rev-vdW-DF2. Only bare C atoms and chains become graphite, so any other fragments can jam the face, and delay that by over 100 K. In rev-vdW-DF2 at 400 °C a dose converts or removes nearly all of the main solid in the one layer within reach, so with a deeper reach it might go on. Near or below the simulated amounts of Cl*, DFT's layers rebuild the face or react, so their saturation is unsure, and a real face may go on reacting."}, {"member": "SiH2I2", "note": "None up to 923 K in rev-vdW-DF2, r²SCAN+rVV10 and RPBE. With shared crowding, 823 K. The cycles already deposit from 523 K in optB88-vdW (solid C), and only the favouring of that solid keeps this from counting. How much of it would form wasn't calculated. Any metal from the precursor by itself grows at this compound face's rates, though it would soon cover the face, so such growth may be false. The precursor's carbon has no sink in the model's main runs, so any that stays shuts the face, and limits the growth by assumption. A lack of deposition by the precursor alone, or a window's upper end, is therefore no sign that it's stable. In the other limit, if its carbon can also become graphite with no barrier, which may be too easy, the precursor alone first goes on depositing at 250 °C in rev-vdW-DF2. Only bare C atoms and chains become graphite, so any other fragments can jam the face, and delay that by over 100 K.", "optB88-vdW": 898.0}, {"member": "SiH3CH3", "note": "None up to 923 K in rev-vdW-DF2, r²SCAN+rVV10 and RPBE. The cycles already deposit from 548 K in rev-vdW-DF2 (solid C), 648 K in r²SCAN+rVV10 (solid C) and 473 K in optB88-vdW (solid C), and only the favouring of that solid keeps this from counting. How much of it would form wasn't calculated. Any metal from the precursor by itself grows at this compound face's rates, though it would soon cover the face, so such growth may be false. The precursor's carbon has no sink in the model's main runs, so any that stays shuts the face, and limits the growth by assumption. A lack of deposition by the precursor alone, or a window's upper end, is therefore no sign that it's stable. In the other limit, if its carbon can also become graphite with no barrier, which may be too easy, the precursor alone first goes on depositing at 250 °C in rev-vdW-DF2. Only bare C atoms and chains become graphite, so any other fragments can jam the face, and delay that by over 100 K. In rev-vdW-DF2 at 400 °C a dose converts or removes nearly all of the main solid in the one layer within reach, so with a deeper reach it might go on.", "optB88-vdW": 873.0}, {"member": "SiH3Cl", "note": "None up to 923 K in rev-vdW-DF2, r²SCAN+rVV10 and RPBE. With shared crowding, 523 K. The cycles already deposit from 448 K in rev-vdW-DF2 (solid C), 498 K in r²SCAN+rVV10 (solid C) and 398 K in optB88-vdW (solid C), and only the favouring of that solid keeps this from counting. How much of it would form wasn't calculated. Any metal from the precursor by itself grows at this compound face's rates, though it would soon cover the face, so such growth may be false. The precursor's carbon has no sink in the model's main runs, so any that stays shuts the face, and limits the growth by assumption. A lack of deposition by the precursor alone, or a window's upper end, is therefore no sign that it's stable. In the other limit, if its carbon can also become graphite with no barrier, which may be too easy, the precursor alone first goes on depositing at 250 °C in rev-vdW-DF2. Only bare C atoms and chains become graphite, so any other fragments can jam the face, and delay that by over 100 K. In rev-vdW-DF2 at 400 °C a dose converts or removes nearly all of the main solid in the one layer within reach, so with a deeper reach it might go on. Near or below the simulated amounts of Cl*, DFT's layers rebuild the face or react, so their saturation is unsure, and a real face may go on reacting.", "optB88-vdW": 873.0}, {"member": "SiH3N(CH3)2", "note": "None up to 923 K in rev-vdW-DF2, r²SCAN+rVV10 and RPBE. The cycles already deposit from 373 K in rev-vdW-DF2 (solid SiC), 498 K in r²SCAN+rVV10 (solid C) and 398 K in optB88-vdW (solid C), and only the favouring of that solid keeps this from counting. How much of it would form wasn't calculated. Any metal from the precursor by itself grows at this compound face's rates, though it would soon cover the face, so such growth may be false. The precursor's carbon has no sink in the model's main runs, so any that stays shuts the face, and limits the growth by assumption. A lack of deposition by the precursor alone, or a window's upper end, is therefore no sign that it's stable. In the other limit, if its carbon can also become graphite with no barrier, which may be too easy, the precursor alone first goes on depositing at 250 °C in rev-vdW-DF2. Only bare C atoms and chains become graphite, so any other fragments can jam the face, and delay that by over 100 K. In rev-vdW-DF2 at 400 °C a dose converts or removes nearly all of the main solid in the one layer within reach, so with a deeper reach it might go on.", "optB88-vdW": 873.0}, {"member": "SiH4", "note": "None up to 923 K in rev-vdW-DF2, r²SCAN+rVV10 and RPBE. The cycles already deposit from 373 K in rev-vdW-DF2 (solid SiC), 498 K in r²SCAN+rVV10 (solid C) and 398 K in optB88-vdW (solid SiC), and only the favouring of that solid keeps this from counting. How much of it would form wasn't calculated. Any metal from the precursor by itself grows at this compound face's rates, though it would soon cover the face, so such growth may be false. The precursor's carbon has no sink in the model's main runs, so any that stays shuts the face, and limits the growth by assumption. A lack of deposition by the precursor alone, or a window's upper end, is therefore no sign that it's stable. In the other limit, if its carbon can also become graphite with no barrier, which may be too easy, the precursor alone first goes on depositing at 250 °C in rev-vdW-DF2. Only bare C atoms and chains become graphite, so any other fragments can jam the face, and delay that by over 100 K. In rev-vdW-DF2 at 400 °C a dose converts or removes nearly all of the main solid in the one layer within reach, so with a deeper reach it might go on.", "optB88-vdW": 873.0}, {"member": "SiH4 and then H2", "note": "None up to 923 K in rev-vdW-DF2, r²SCAN+rVV10 and RPBE. With shared crowding, 548 K. The cycles already deposit from 373 K in rev-vdW-DF2 (solid SiC), 398 K in r²SCAN+rVV10 (solid C) and 423 K in optB88-vdW (solid C), and only the favouring of that solid keeps this from counting. How much of it would form wasn't calculated. Any metal from the precursor by itself grows at this compound face's rates, though it would soon cover the face, so such growth may be false. The precursor's carbon has no sink in the model's main runs, so any that stays shuts the face, and limits the growth by assumption. A lack of deposition by the precursor alone, or a window's upper end, is therefore no sign that it's stable. In the other limit, if its carbon can also become graphite with no barrier, which may be too easy, the precursor alone first goes on depositing at 250 °C in rev-vdW-DF2. Only bare C atoms and chains become graphite, so any other fragments can jam the face, and delay that by over 100 K. In rev-vdW-DF2 at 400 °C a dose converts or removes nearly all of the main solid in the one layer within reach, so with a deeper reach it might go on.", "optB88-vdW": 873.0}, {"member": "SiHCl3 and then H2", "note": "None up to 923 K in rev-vdW-DF2, r²SCAN+rVV10, optB88-vdW and RPBE. The cycles already deposit from 523 K in optB88-vdW (solid C), and only the favouring of that solid keeps this from counting. How much of it would form wasn't calculated. Any metal from the precursor by itself grows at this compound face's rates, though it would soon cover the face, so such growth may be false. The precursor's carbon has no sink in the model's main runs, so any that stays shuts the face, and limits the growth by assumption. A lack of deposition by the precursor alone, or a window's upper end, is therefore no sign that it's stable. In the other limit, if its carbon can also become graphite with no barrier, which may be too easy, the precursor alone first goes on depositing at 250 °C in rev-vdW-DF2. Only bare C atoms and chains become graphite, so any other fragments can jam the face, and delay that by over 100 K. Near or below the simulated amounts of Cl*, DFT's layers rebuild the face or react, so their saturation is unsure, and a real face may go on reacting."}]}, {"quantity": "the width of the film's window of self-limited growth up to 400 °C, in K (25 for each temperature in it)", "methods_and_checks": ["Our own mean-field simulations of thermal ALD on one face of the film, every 25 °C from 50 to 650 °C, with rate constants from plane-wave DFT: rev-vdW-DF2's structures and vibrations, and each functional's single points. Doses are 10 Pa of the precursor for 2 s and 100 Pa of each co-reactant for 10 s. optB88-vdW is close kin to rev-vdW-DF2, and RPBE has no dispersion, which can give a molecule a false barrier to landing. The model has only the film's own surface and buries free carbon only where a quantity says so, so it can miss the decomposition that ends a real window. It assumes that by-products never return, so that an uphill cycle can run, that a dose of Si or B limits itself, and that just one layer of a compound film can react in a cycle, and mixes freely. It also assumes that H and a co-reactant's own species don't crowd the precursor's, though in DFT's layers they do. Many windows rest on that, so a note gives rev-vdW-DF2's value with shared crowding where it differs. Each cycle has its own list of steps, whose choice can change a carbon-bearing precursor's growth hundreds of times, and decide whether there is any. A full layer can jam, since a step's products need their whole size in it, which can give a false lack of growth. Growth can be very sensitive to those sizes: making one residue 7% smaller cut one cycle's a hundredfold, and giving fragments that differ only in H their own sizes, in place of one, moved some onsets by over 200 K, in several functionals alike. Growth counts as the film's where it's near its composition, the precursor doesn't go on depositing with its residues, and no one foreign solid stays favoured, with over one atom a nm² of its foreign elements on the face, through all the doses (in unlimited growth, the precursor's) of the last cycle, or of most of the last ones where they swing. One usually is after some dose, so a real film may be impure. Growth doesn't count as self-limited where a longer dose of the precursor, or of a co-reactant with Al or Zn, was found to raise the deposit steeply, to several layers. All four functionals put every checked deposition from a halide, a carbonyl or RuO4 too far uphill, by about half of its enthalpy's mean size, so a lack of growth, or etching, may be false even where they agree. This model missed our pass mark against published processes (70% of each outcome right, and temperatures within 50 K, better than guessing their median and 75% in order). So did an earlier version, whose cases guided its changes. It ran at its own doses, on flat faces, and is fitted to no case, but wasn't built blind to any. Growth counted, self-limited or not, at any temperature that the paper tried, unless one foreign solid stayed favoured. The figures are rev-vdW-DF2's. Its new cases are too few for a pass. Of 6 processes that grew the metal, it grew it in 3, but all of those are just old cases with one more dose. In 6 that grew an oxide or a nitride, it grew no metal, but nothing else either. For 7 precursors, its temperatures of decomposition were a mean 219 K from the published ones (42% of the absolute temperature; +162 K with its sign), or 120 K (23%; +40 K) if their carbon can become graphite, against 85 K for guessing their median. Many of the published ones are only upper bounds, and one is disputed. On the old cases, which are no test of the changes, it grew the metal in 19 of the 24 that did (RPBE in 4, and rev-vdW-DF2 in 2 if every adsorbate crowds every other), and wrongly in 3 of the 11 that didn't. It was off by 78 K (16%; +58 K) in 18 lowest reported temperatures of growth, against 47 K for guessing, and by 267 K (50%; +255 K) in 8 of decomposition, or 126 K (24%; +37 K) with graphite, against 86 K. Temperatures outside 50 to 650 °C count as those ends, and without graphite 9 of the 15 precursors didn't decompose below 650 °C. Most of the processes that grew the metal burn the ligands of Ru, Rh or Ir, and none confirms the model's growth from a chloride, or of a silicide or an aluminide. The model also missed our pass mark on published processes for Co, Cu, Ni, Pt, W and four nitrides, with no silicide or aluminide among them. They were listed beforehand, but the model was then changed after runs on closely related cycles, and a few weren't calculated. In rev-vdW-DF2 it grew the metal in 13 of 15 that did (7 if every adsorbate crowds every other, and 4 in RPBE), though two of those were only a Cu precursor's own decomposition. The count stayed at 13 until more of nitrogen's steps were added, which made it 14, but that came after these results had been seen, so the gain is no test. It grew the metal in just 2 of 12 more that had been set aside as poorer tests. It grew a conducting nitride in 2 of 10 that did, and only from 450 °C. Of 28 that gave an oxide, another nitride or nothing, it wrongly grew the conductor in 11 (4 with that crowding), and nothing in 14. With O₂ or O₃ as the only co-reactant, all 12 processes of Co, Cu, Ni and W really gave oxides, but it gave the metal in 7. It was off by a mean 122 K (23% of the absolute temperature; +89 K with its sign) in 11 lowest reported temperatures of growth, most of all on the nitrides, against 79 K for guessing their median. In 11 temperatures of decomposition, many only bounds and none on Cu or Ni, it was off by 264 K (51%; +264 K), or 135 K (26%; +84 K) with graphite, against 66 K. Those figures count as 650 °C the 2 that didn't grow below that, and the 7 that didn't decompose (1 with graphite)."], "members": [{"member": "Si2Cl6 and then H2", "note": "Any metal from the precursor by itself grows at this compound face's rates, though it would soon cover the face, so such growth may be false. The precursor's carbon has no sink in the model's main runs, so any that stays shuts the face, and limits the growth by assumption. A lack of deposition by the precursor alone, or a window's upper end, is therefore no sign that it's stable. In the other limit, if its carbon can also become graphite with no barrier, which may be too easy, the precursor alone first goes on depositing at 250 °C in rev-vdW-DF2. Only bare C atoms and chains become graphite, so any other fragments can jam the face, and delay that by over 100 K.", "rev-vdW-DF2": 0.0, "r²SCAN+rVV10": 0.0, "optB88-vdW": 0.0, "RPBE": 0.0}, {"member": "Si2H6", "note": "Any metal from the precursor by itself grows at this compound face's rates, though it would soon cover the face, so such growth may be false. The precursor's carbon has no sink in the model's main runs, so any that stays shuts the face, and limits the growth by assumption. A lack of deposition by the precursor alone, or a window's upper end, is therefore no sign that it's stable. In the other limit, if its carbon can also become graphite with no barrier, which may be too easy, the precursor alone first goes on depositing at 250 °C in rev-vdW-DF2. Only bare C atoms and chains become graphite, so any other fragments can jam the face, and delay that by over 100 K. In rev-vdW-DF2 at 400 °C a dose converts or removes nearly all of the main solid in the one layer within reach, so with a deeper reach it might go on.", "rev-vdW-DF2": 0.0, "r²SCAN+rVV10": 0.0, "optB88-vdW": 0.0, "RPBE": 0.0}, {"member": "Si3H8", "note": "Any metal from the precursor by itself grows at this compound face's rates, though it would soon cover the face, so such growth may be false. The precursor's carbon has no sink in the model's main runs, so any that stays shuts the face, and limits the growth by assumption. A lack of deposition by the precursor alone, or a window's upper end, is therefore no sign that it's stable. In the other limit, if its carbon can also become graphite with no barrier, which may be too easy, the precursor alone first goes on depositing at 250 °C in rev-vdW-DF2. Only bare C atoms and chains become graphite, so any other fragments can jam the face, and delay that by over 100 K. In rev-vdW-DF2 at 400 °C a dose converts or removes nearly all of the main solid in the one layer within reach, so with a deeper reach it might go on.", "rev-vdW-DF2": 0.0, "r²SCAN+rVV10": 0.0, "optB88-vdW": 0.0, "RPBE": 0.0}, {"member": "SiCl4 and then H2", "note": "Any metal from the precursor by itself grows at this compound face's rates, though it would soon cover the face, so such growth may be false. The precursor's carbon has no sink in the model's main runs, so any that stays shuts the face, and limits the growth by assumption. A lack of deposition by the precursor alone, or a window's upper end, is therefore no sign that it's stable. In the other limit, if its carbon can also become graphite with no barrier, which may be too easy, the precursor alone first goes on depositing at 250 °C in rev-vdW-DF2. Only bare C atoms and chains become graphite, so any other fragments can jam the face, and delay that by over 100 K.", "rev-vdW-DF2": 0.0, "r²SCAN+rVV10": 0.0, "optB88-vdW": 0.0, "RPBE": 0.0}, {"member": "SiH2Cl2", "note": "Any metal from the precursor by itself grows at this compound face's rates, though it would soon cover the face, so such growth may be false. The precursor's carbon has no sink in the model's main runs, so any that stays shuts the face, and limits the growth by assumption. A lack of deposition by the precursor alone, or a window's upper end, is therefore no sign that it's stable. In the other limit, if its carbon can also become graphite with no barrier, which may be too easy, the precursor alone first goes on depositing at 250 °C in rev-vdW-DF2. Only bare C atoms and chains become graphite, so any other fragments can jam the face, and delay that by over 100 K. In rev-vdW-DF2 at 400 °C a dose converts or removes nearly all of the main solid in the one layer within reach, so with a deeper reach it might go on. Near or below the simulated amounts of Cl*, DFT's layers rebuild the face or react, so their saturation is unsure, and a real face may go on reacting.", "rev-vdW-DF2": 0.0, "r²SCAN+rVV10": 0.0, "optB88-vdW": 0.0, "RPBE": 0.0}, {"member": "SiH2I2", "note": "Any metal from the precursor by itself grows at this compound face's rates, though it would soon cover the face, so such growth may be false. The precursor's carbon has no sink in the model's main runs, so any that stays shuts the face, and limits the growth by assumption. A lack of deposition by the precursor alone, or a window's upper end, is therefore no sign that it's stable. In the other limit, if its carbon can also become graphite with no barrier, which may be too easy, the precursor alone first goes on depositing at 250 °C in rev-vdW-DF2. Only bare C atoms and chains become graphite, so any other fragments can jam the face, and delay that by over 100 K.", "rev-vdW-DF2": 0.0, "r²SCAN+rVV10": 0.0, "optB88-vdW": 0.0, "RPBE": 0.0}, {"member": "SiH3CH3", "note": "Any metal from the precursor by itself grows at this compound face's rates, though it would soon cover the face, so such growth may be false. The precursor's carbon has no sink in the model's main runs, so any that stays shuts the face, and limits the growth by assumption. A lack of deposition by the precursor alone, or a window's upper end, is therefore no sign that it's stable. In the other limit, if its carbon can also become graphite with no barrier, which may be too easy, the precursor alone first goes on depositing at 250 °C in rev-vdW-DF2. Only bare C atoms and chains become graphite, so any other fragments can jam the face, and delay that by over 100 K. In rev-vdW-DF2 at 400 °C a dose converts or removes nearly all of the main solid in the one layer within reach, so with a deeper reach it might go on.", "rev-vdW-DF2": 0.0, "r²SCAN+rVV10": 0.0, "optB88-vdW": 0.0, "RPBE": 0.0}, {"member": "SiH3Cl", "note": "With shared crowding, 50 K. Any metal from the precursor by itself grows at this compound face's rates, though it would soon cover the face, so such growth may be false. The precursor's carbon has no sink in the model's main runs, so any that stays shuts the face, and limits the growth by assumption. A lack of deposition by the precursor alone, or a window's upper end, is therefore no sign that it's stable. In the other limit, if its carbon can also become graphite with no barrier, which may be too easy, the precursor alone first goes on depositing at 250 °C in rev-vdW-DF2. Only bare C atoms and chains become graphite, so any other fragments can jam the face, and delay that by over 100 K. In rev-vdW-DF2 at 400 °C a dose converts or removes nearly all of the main solid in the one layer within reach, so with a deeper reach it might go on. Near or below the simulated amounts of Cl*, DFT's layers rebuild the face or react, so their saturation is unsure, and a real face may go on reacting.", "rev-vdW-DF2": 0.0, "r²SCAN+rVV10": 0.0, "optB88-vdW": 0.0, "RPBE": 0.0}, {"member": "SiH3N(CH3)2", "note": "Any metal from the precursor by itself grows at this compound face's rates, though it would soon cover the face, so such growth may be false. The precursor's carbon has no sink in the model's main runs, so any that stays shuts the face, and limits the growth by assumption. A lack of deposition by the precursor alone, or a window's upper end, is therefore no sign that it's stable. In the other limit, if its carbon can also become graphite with no barrier, which may be too easy, the precursor alone first goes on depositing at 250 °C in rev-vdW-DF2. Only bare C atoms and chains become graphite, so any other fragments can jam the face, and delay that by over 100 K. In rev-vdW-DF2 at 400 °C a dose converts or removes nearly all of the main solid in the one layer within reach, so with a deeper reach it might go on.", "rev-vdW-DF2": 0.0, "r²SCAN+rVV10": 0.0, "optB88-vdW": 0.0, "RPBE": 0.0}, {"member": "SiH4", "note": "Any metal from the precursor by itself grows at this compound face's rates, though it would soon cover the face, so such growth may be false. The precursor's carbon has no sink in the model's main runs, so any that stays shuts the face, and limits the growth by assumption. A lack of deposition by the precursor alone, or a window's upper end, is therefore no sign that it's stable. In the other limit, if its carbon can also become graphite with no barrier, which may be too easy, the precursor alone first goes on depositing at 250 °C in rev-vdW-DF2. Only bare C atoms and chains become graphite, so any other fragments can jam the face, and delay that by over 100 K. In rev-vdW-DF2 at 400 °C a dose converts or removes nearly all of the main solid in the one layer within reach, so with a deeper reach it might go on.", "rev-vdW-DF2": 0.0, "r²SCAN+rVV10": 0.0, "optB88-vdW": 0.0, "RPBE": 0.0}, {"member": "SiH4 and then H2", "note": "Any metal from the precursor by itself grows at this compound face's rates, though it would soon cover the face, so such growth may be false. The precursor's carbon has no sink in the model's main runs, so any that stays shuts the face, and limits the growth by assumption. A lack of deposition by the precursor alone, or a window's upper end, is therefore no sign that it's stable. In the other limit, if its carbon can also become graphite with no barrier, which may be too easy, the precursor alone first goes on depositing at 250 °C in rev-vdW-DF2. Only bare C atoms and chains become graphite, so any other fragments can jam the face, and delay that by over 100 K. In rev-vdW-DF2 at 400 °C a dose converts or removes nearly all of the main solid in the one layer within reach, so with a deeper reach it might go on.", "rev-vdW-DF2": 0.0, "r²SCAN+rVV10": 0.0, "optB88-vdW": 0.0, "RPBE": 0.0}, {"member": "SiHCl3 and then H2", "note": "Any metal from the precursor by itself grows at this compound face's rates, though it would soon cover the face, so such growth may be false. The precursor's carbon has no sink in the model's main runs, so any that stays shuts the face, and limits the growth by assumption. A lack of deposition by the precursor alone, or a window's upper end, is therefore no sign that it's stable. In the other limit, if its carbon can also become graphite with no barrier, which may be too easy, the precursor alone first goes on depositing at 250 °C in rev-vdW-DF2. Only bare C atoms and chains become graphite, so any other fragments can jam the face, and delay that by over 100 K. Near or below the simulated amounts of Cl*, DFT's layers rebuild the face or react, so their saturation is unsure, and a real face may go on reacting.", "rev-vdW-DF2": 0.0, "r²SCAN+rVV10": 0.0, "optB88-vdW": 0.0, "RPBE": 0.0}], "agreement": {"margin": 25.0, "all methods but RPBE": {"on_each_member's_sign": {"agree": 0, "disagree": 0, "too_close_to_tell": 12}, "on_each_pair's_order": {"agree": 0, "disagree": 0, "too_close_to_tell": 66}}, "all methods": {"on_each_member's_sign": {"agree": 0, "disagree": 0, "too_close_to_tell": 12}, "on_each_pair's_order": {"agree": 0, "disagree": 0, "too_close_to_tell": 66}}, "r²SCAN+rVV10 against rev-vdW-DF2": {"on_each_member's_sign": {"agree": 0, "disagree": 0, "too_close_to_tell": 12}, "on_each_pair's_order": {"agree": 0, "disagree": 0, "too_close_to_tell": 66}, "mean_difference": 0.0, "mean_absolute_difference_as_percent_of_the_mean_size": null, "mean_absolute_difference_in_changes_between_members_as_percent_of_their_mean_size": null}, "optB88-vdW against rev-vdW-DF2": {"on_each_member's_sign": {"agree": 0, "disagree": 0, "too_close_to_tell": 12}, "on_each_pair's_order": {"agree": 0, "disagree": 0, "too_close_to_tell": 66}, "mean_difference": 0.0, "mean_absolute_difference_as_percent_of_the_mean_size": null, "mean_absolute_difference_in_changes_between_members_as_percent_of_their_mean_size": null}, "RPBE against rev-vdW-DF2": {"on_each_member's_sign": {"agree": 0, "disagree": 0, "too_close_to_tell": 12}, "on_each_pair's_order": {"agree": 0, "disagree": 0, "too_close_to_tell": 66}, "mean_difference": 0.0, "mean_absolute_difference_as_percent_of_the_mean_size": null, "mean_absolute_difference_in_changes_between_members_as_percent_of_their_mean_size": null}}}]}